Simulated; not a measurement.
{"formula": "InPTe4", "space_group": "P-42c", "property": "effective masses", "method": {"name": "r²SCAN+rVV10 without spin–orbit coupling or phonons, as the bare bands' conductivity masses, averaged over each edge's carriers at 300 K", "program": "The DFT code and BoltzTraP2 26.3.1", "known_error": "In our tests against HSE06 with spin–orbit coupling, r²SCAN's mean masses were 8% off for the electrons of 12 semiconductors and 13% off for the holes of nine, which were mostly too light."}, "notes": ["A carrier's mass is the harmonic mean over directions.", "The distance to the next band is the least at one k-point, among the states within 0.1 eV of the edge.", "Spin–orbit coupling on its heavy atoms can change the masses markedly.", "Coordinates of k are in the reciprocal axes of the conventional cell.", "The remaining notes are on the crystal's structure and ground state.", "Without spin–orbit coupling, a narrow gap in r²SCAN+rVV10 of a compound of Sb, Te, Hg or Tl can be too wide as well as too narrow."], "values": {"electron_mass_mₑ": 0.51, "electron_masses_by_direction_mₑ": {"in the ab plane": 0.58, "along c": 0.42}, "electron_density_of_states_mass_mₑ": 0.5, "effective_density_of_conduction_states_at_300_K_per_cm3": 9e+18, "conduction_bottom_at": "Γ", "distance_to_the_next_conduction_band_eV": 1.35, "hole_mass_mₑ": 1.3, "hole_masses_by_direction_mₑ": {"in the ab plane": 1.6, "along c": 0.92}, "hole_density_of_states_mass_mₑ": 2.8, "effective_density_of_valence_states_at_300_K_per_cm3": 1.2e+20, "valence_top_at": "near k = (0.19, 0, 0)", "distance_to_the_next_valence_band_eV": 0.02}, "structure": {"cell": {"a": 6.97, "c": 9.162}, "sites": [["In", "2a", 0, 0, 0.25], ["P", "2b", 0.5, 0, 0.25], ["Te", "8n", 0.1906, 0.2786, 0.5885]], "relaxed_in": "r²SCAN+rVV10", "starting_structure": "a guess, made by putting other elements into a structure that a learned potential had relaxed, and scaling its cell"}, "ground_state": {"method": "r²SCAN+rVV10", "program": "dft", "energy_above_hull_meV_per_atom": 132, "magnetic_order": "none"}, "notes_on_the_results": {"notes": ["The remaining notes are on the crystal's structure and ground state.", "Another structure of this formula, one built by analogy with a form of InPS₄, in space group I-4, lies 15 meV per atom below the crystal."]}, "run_times": {"this_property": ["r²SCAN+rVV10 single point with band energies, 6 runs (12 atoms, 64 k-points): from 10 s (bands at 20 k-points) to 50 s (bands at 320 k-points) on 16 vCPUs (AMD EPYC), summing to 3.1 min.", "r²SCAN+rVV10 single point with band energies (12 atoms, 64 k-points, bands at 1 k-point): 21 s on 4 vCPUs (AMD EPYC).", "BoltzTraP2, band interpolation and Boltzmann transport (12 atoms, 5 bands, 393 irreducible k-points): 8 s on 4 vCPUs (AMD EPYC).", "Together these used 52 vCPU-minutes."]}}